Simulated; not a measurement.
{"formula": "Ti8PdAu3", "space_group": "P4/mmm", "property": "orbital make-up of the electronic states", "method": {"name": "r²SCAN, with Löwdin's projections of the states", "program": "our DFT code", "known_error": "In our tests on 61 crystals, our DFT code and VASP agreed within 0.05 eV on a centre and 1 point on a share nine times in ten, but another choice of orbitals often changes a share by 10 to 60% of itself, and typically moves a centre by 0.1 eV, or by 0.3 for an early metal's d and 0.7 for a metal's p."}, "notes": ["Our DFT code projects the states on free atoms' orbitals, made orthogonal by Löwdin's method, and our own script averages over energy, so counts and shares are approximate.", "A shell's centre is the mean energy of the middle 80% of its filled states, over all its element's atoms, and its marks are the means around their 10% and 90% points. Its count includes its share of the bonds, so a formally empty shell has one too.", "Energies are from the Fermi level, and states are counted down to −12 eV, or −17 for Ti 3d. A shell may have gaps between its marks, so its centre is a mean and needn't be a level. Weight in a distant band can pull a mark far out, and the centre too.", "Densities of states are of both spins, and are converged to about 5%, except beside narrow peaks and in dips. Those at the Fermi level are averaged over about 0.1 eV, so beside a steep edge they take in its tail.", "The rest of the states lies in shells that aren't named, such as most elements' outer s, or in no orbital, as between the atoms. Most metals' empty p shells aren't projected on, so their neighbours' counts and shares take in part of that weight.", "These states are calculated without spin–orbit coupling, which would split Au 5d."], "values": {"filled_shells": {"Ti 3d": {"electrons_per_atom": 2.9, "centre_eV": -1.47, "lower_mark_eV": -4.4, "upper_mark_eV": -0.5}, "Pd 4d": {"electrons_per_atom": 9.2, "centre_eV": -4.08, "lower_mark_eV": -5.0, "upper_mark_eV": -2.5}, "Au 5d": {"electrons_per_atom": 9.6, "centre_eV": -5.36, "lower_mark_eV": -6.3, "upper_mark_eV": -3.7}}, "states_at_the_fermi_level_per_eV_per_atom": 0.53, "mean_states_per_eV_per_atom_in_ranges_from_the_fermi_level": {"−1.5 to 0 eV": 1.07, "−0.3 to 0 eV": 0.52, "0 to 0.3 eV": 0.49, "0 to 1.5 eV": 1.45}, "shares_at_the_fermi_level_percent": {"Ti 3d": 69, "Pd 4d": 5, "Au 5d": 4, "the rest": 22}, "states_at_the_fermi_level_per_eV_per_atom_of_its_element": {"Ti 3d": 0.55, "Pd 4d": 0.3, "Au 5d": 0.085}}, "structure": {"cell": {"a": 3.04, "c": 21.735}, "sites": [["Ti", "2g", 0, 0, 0.16], ["Ti", "2g", 0, 0, 0.3308], ["Ti", "2h", 0.5, 0.5, 0.0776], ["Ti", "2h", 0.5, 0.5, 0.4146], ["Pd", "1a", 0, 0, 0], ["Au", "1b", 0, 0, 0.5], ["Au", "2h", 0.5, 0.5, 0.2452]], "relaxed_in": "r²SCAN", "starting_structure": "a guess, made by putting other elements into a structure that a learned potential had relaxed, and scaling its cell"}, "ground_state": {"method": "r²SCAN", "program": "our DFT code", "energy_above_hull_meV_per_atom": 51, "magnetic_order": "none"}, "notes_on_the_results": {"notes": ["Within 1.5 eV of the Fermi level the density of states, per eV and atom and averaged over about 0.1 eV, is highest (2.11) at −1.05 eV. It stays above half of that from −1.33 to −0.83 eV. Within 1.5 eV of the Fermi level it is lowest (0.48) at +0.15 eV."]}, "run_times": {"this_property": ["Our DFT code, r²SCAN single point with density of states (12 atoms, 432 k-points, 1,452-point k-mesh for the density of states): 21 s on 16 vCPUs (AMD EPYC)."]}}